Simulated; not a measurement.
{"formula": "RaInIO6", "space_group": "P312", "property": "orbital make-up of the electronic states", "method": {"name": "r²SCAN, with Löwdin's projections of the states", "program": "our DFT code", "known_error": "In our tests on 61 crystals, our DFT code and VASP agreed within 0.05 eV on a centre and 1 point on a share nine times in ten, but another choice of orbitals often changes a share by 10 to 60% of itself, and typically moves a centre by 0.1 eV, or by 0.3 for an early metal's d and 0.7 for a metal's p."}, "notes": ["Our DFT code projects the states on free atoms' orbitals, made orthogonal by Löwdin's method, and our own script averages over energy, so counts and shares are approximate.", "A shell's centre is the mean energy of the middle 80% of its filled states, over all its element's atoms, and its marks are the means around their 10% and 90% points. Its count includes its share of the bonds, so a formally empty shell has one too.", "What a shell has below the lowest energy that is counted, as in the 2s bands of N, O and F, is left out, so its count can be short.", "Energies are from the valence-band top, and states are counted down to −12 eV, or −17 for In 5s. A shell may have gaps between its marks, so its centre is a mean and needn't be a level. Weight in a distant band can pull a mark far out, and the centre too.", "The shares of the highest filled and the lowest empty state are means over any states that are degenerate with them. Those within 0.3 eV can differ, since a flatter band nearby can outweigh that state.", "The empty d shell of Ra is projected on for the shares, and not for the counts.", "The d shell of Ra is wide enough to take in part of the neighbours' states, so its weight in the filled states can be too high.", "These states are calculated without spin–orbit coupling, which would split I 5p and In 5p.", "The remaining notes are on the crystal's structure and ground state.", "Nearly all the compounds of Ra from which the hull is built are copies of like elements' compounds, so a missing competing phase is likelier than usual.", "The gap in r²SCAN is typically 20 to 30% too narrow, by our tests."], "caution": "Some of these results are doubtful; see the notes after them.", "values": {"filled_shells": {"In 5s": {"electrons_per_atom": 0.6, "centre_eV": -4.79, "lower_mark_eV": -8.0, "upper_mark_eV": -3.8}, "In 5p": {"electrons_per_atom": 0.7, "centre_eV": -3.24, "lower_mark_eV": -7.1, "upper_mark_eV": -1.4}, "I 5p": {"electrons_per_atom": 1.4, "centre_eV": -5.55, "lower_mark_eV": -6.0, "upper_mark_eV": -5.0}, "O 2p": {"electrons_per_atom": 5.0, "centre_eV": -2.01, "lower_mark_eV": -5.6, "upper_mark_eV": -0.3}}, "shares_within_0.3_eV_of_the_valence_band_top_percent": {"O 2p": 96, "Ra 6d": 1, "the rest": 3}, "shares_within_0.3_eV_of_the_conduction_band_bottom_percent": {"O 2p": 36, "In 5s": 9, "Ra 6d": 1, "the rest": 54}, "shares_of_the_highest_filled_state_percent": {"O 2p": 96, "the rest": 4}, "shares_of_the_lowest_empty_state_percent": {"O 2p": 32, "In 5s": 9, "Ra 6d": 1, "the rest": 58}}, "structure": {"cell": {"a": 5.458, "c": 5.866}, "sites": [["Ra", "1a", 0, 0, 0], ["In", "1d", "1/3", "2/3", 0.5], ["I", "1f", "2/3", "1/3", 0.5], ["O", "6l", 0.4, 0.0376, 0.6875]], "relaxed_in": "r²SCAN", "starting_structure": "a guess, made by putting other elements into another crystal's structure, with its cell estimated from like compounds, by learned potentials and a fit to DFT's volumes"}, "ground_state": {"method": "r²SCAN", "program": "our DFT code", "energy_above_hull_meV_per_atom": 0, "magnetic_order": "none"}, "notes_on_the_results": {"notes": ["The rest of the states lies in shells that aren't named, such as most elements' outer s, or in no orbital, as between the atoms. At the conduction-band bottom it is so large that the named shells are a poor description. Most metals' empty p shells aren't projected on, so their neighbours' counts and shares take in part of that weight."]}, "run_times": {"this_property": ["Our DFT code, r²SCAN single point with density of states, 2 runs (9 atoms, 180 k-points, 1,440-point k-mesh for the density of states): 30 to 39 s each on 16 vCPUs (Intel Xeon).", "Of these, the runs added for the analysis of the shells (methods run: r²SCAN) used 10 vCPU-minutes.", "Of these, the runs added for the analysis of the band edges (methods run: r²SCAN) used 8.0 vCPU-minutes.", "A calculation may also rest on runs that weren't added for it."]}}